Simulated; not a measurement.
{"property": "segregation of a dopant, solute or vacancy to a planar fault", "host": "GaN", "host_structure": "zinc-blende", "fault": "intrinsic stacking fault on (1 1 1)", "guest": "Sc on a site of Ga, neutral", "series": ["Guests on sites of Ga at the intrinsic stacking fault on (1 1 1) in zinc-blende GaN"], "definition": "A segregation energy is that of the cell with the guest at a site, less that with it at the reference, 10.1 Å from the fault's middle. A negative one means that the fault binds the guest. The record is for this charge alone, which needn't be the stable one.", "method": "r²SCAN, with plane waves and PAW, in a fixed periodic cell of 192 sites, in which the faults lie 21 Å apart and the guest 11.0 Å from its images. The learned potential PET-MAD, which knows no charge, relaxed 24 starts, with the guest or its neighbours pushed off each site. r²SCAN relaxed every atom, from each ideal site, shaken and without symmetry. The plane waves faded out smoothly about a cutoff of 510 eV, with Gaussian smearing of 0.01 eV, and energies are taken to zero width. The k-mesh was 2×2×1, shifted off Γ. The DFT code's search for lower electronic states ran on each final structure, and included magnetic ones. HSE06 and PBEsol repeated the main sites as single points on r²SCAN's structures, at 480 and 480 eV. The structures were scaled by 1.000 for PBEsol, which brings the pure host to that functional's own volume. There is no spin–orbit coupling, and no vibration or temperature. Neighbours are listed out to 2.38 Å, or to 1.22 times the nearest one's distance if that is more.", "known_errors": "No segregation energy has been checked against a measurement. Wider or longer cells moved ten guests' energies by 0.003 eV (3%) on average, and at most by 0.019. A search with about three times the starts, and harder shakes, changed one of 32 cases drawn at random by over 0.01 eV: an interstitial H, by 0.08. None of those guests had a lone pair.", "segregation_energy_on_the_site_nearest_the_fault's_middle_eV": {"r2SCAN": -0.096, "HSE06": -0.089, "PBEsol": -0.089}, "agreement": "The methods agree on the sign. They span 0.007, or 8% of their mean size.", "sites": [{"height_ang": 0.32, "segregation_energy_eV": {"r2SCAN": -0.096, "HSE06": -0.089, "PBEsol": -0.089}, "r2SCAN": {"without_the_guest": {"stacking": "hexagonal", "neighbours_ang": "4 N at 1.947", "bader_charge_e": 1.67}, "neighbours_ang": "3 N at 2.056, 1 N at 2.065", "move_off_the_site_ang": 0.04, "bader_charge_e": 1.9, "gap_on_a_mesh_that_misses_the_band_edges_eV": 3.06}}, {"height_ang": -2.27, "segregation_energy_eV": {"r2SCAN": -0.016, "HSE06": -0.014, "PBEsol": -0.019}, "r2SCAN": {"without_the_guest": {"stacking": "hexagonal", "neighbours_ang": "4 N at 1.948", "bader_charge_e": 1.66}, "neighbours_ang": "4 N at 2.054", "move_off_the_site_ang": 0.0, "bader_charge_e": 1.89, "gap_on_a_mesh_that_misses_the_band_edges_eV": 3.06}}, {"height_ang": 2.92, "segregation_energy_eV": {"r2SCAN": -0.088}, "r2SCAN": {"without_the_guest": {"stacking": "cubic", "neighbours_ang": "4 N at 1.947", "bader_charge_e": 1.66}, "neighbours_ang": "3 N at 2.055, 1 N at 2.071", "move_off_the_site_ang": 0.04, "bader_charge_e": 1.9, "gap_on_a_mesh_that_misses_the_band_edges_eV": 3.07}}, {"height_ang": -4.87, "segregation_energy_eV": {"r2SCAN": -0.007}, "r2SCAN": {"without_the_guest": {"stacking": "cubic", "neighbours_ang": "4 N at 1.948", "bader_charge_e": 1.66}, "neighbours_ang": "3 N at 2.054, 1 N at 2.059", "move_off_the_site_ang": 0.0, "bader_charge_e": 1.89, "gap_on_a_mesh_that_misses_the_band_edges_eV": 3.07}}, {"height_ang": 8.11, "segregation_energy_eV": {"r2SCAN": 0.0}, "r2SCAN": {"without_the_guest": {"stacking": "cubic", "neighbours_ang": "4 N at 1.948", "bader_charge_e": 1.66}, "neighbours_ang": "3 N at 2.054, 1 N at 2.059", "move_off_the_site_ang": 0.0, "bader_charge_e": 1.89, "gap_on_a_mesh_that_misses_the_band_edges_eV": 3.06}}, {"height_ang": -10.06, "role": "the reference", "stands_at_eV": 0.0, "r2SCAN": {"without_the_guest": {"stacking": "cubic", "neighbours_ang": "4 N at 1.948", "bader_charge_e": 1.66}, "neighbours_ang": "3 N at 2.054, 1 N at 2.059", "move_off_the_site_ang": 0.0, "bader_charge_e": 1.89, "gap_on_a_mesh_that_misses_the_band_edges_eV": 3.06}}], "change_in_the_fault's_energy_for_each_percent_of_those_sites_mJ_per_m2": {"about": "It's an estimate for dilute guests spread at random, with no segregation. One part sums the energies on the 4 atomic planes of Ga nearest the fault, and is uncertain by about 0.4, from the reference alone. The other is from the fault's own stress, as each per cent changes the lattice by +0.084%, taken as alike along all axes.", "r2SCAN": -4.0, "its_parts": {"from_the_sites": -3.8, "from_the_lattice": -0.2}}, "relaxation_volume_at_the_reference_from_the_cell's_pressure_r2SCAN_ang3": 5.8, "clean_fault_r2SCAN": {"energy_mJ_per_m2": -52.3, "expansion_along_the_normal_ang": -0.007, "volume_for_each_site_ang3": 11.38}, "perfect_crystal_r2SCAN": {"space_group": "F-43m (216)", "unstrained_cell_to_which_the_indices_refer": {"a_ang": 4.499, "b_ang": 4.499, "c_ang": 4.499, "alpha": 90.0, "beta": 90.0, "gamma": 90.0}, "bulk_modulus_at_fixed_shape_and_sites_GPa": 196, "unstrained_gap_eV": 2.18}, "structures_r2SCAN": {"about": "The atoms are those nearest the guest, in Å from it, with z along the fault's normal.", "cell_ang": [[9.543, -5.51, 0.0], [0.0, 11.019, 0.0], [0.0, 0.0, 20.771]], "at_a_height_of_0.32_ang": ["Sc 0.000 0.000 0.000", "N -1.691 -0.976 -0.644", "N 0.000 1.952 -0.644", "N 1.691 -0.976 -0.644", "N 0.000 0.000 2.065", "N 0.000 0.000 -3.174", "Ga -1.619 -0.935 -2.574", "Ga 1.619 -0.935 -2.574", "Ga 0.000 1.869 -2.574", "Ga 1.599 2.788 0.037", "Ga 3.214 -0.009 0.037", "Ga -1.614 -2.779 0.037", "Ga 1.614 -2.779 0.037", "Ga -3.214 -0.009 0.037", "Ga -1.599 2.788 0.037", "Ga -1.598 -0.923 2.654", "Ga 0.000 1.845 2.654", "Ga 1.598 -0.923 2.654"], "at_the_reference": ["Sc 0.000 0.000 0.000", "N 1.676 0.968 -0.687", "N 0.000 -1.936 -0.687", "N -1.676 0.968 -0.687", "N 0.000 0.000 2.059", "Ga 1.610 2.776 -0.005", "Ga 3.209 0.006 -0.005", "Ga -1.599 -2.783 -0.005", "Ga 1.599 -2.783 -0.005", "Ga -3.209 0.006 -0.005", "Ga -1.610 2.776 -0.005", "Ga -1.602 -0.925 2.628", "Ga 1.602 -0.925 2.628", "Ga 0.000 1.849 2.628", "Ga 1.611 0.930 -2.623", "Ga 0.000 -1.860 -2.623", "Ga -1.611 0.930 -2.623"]}, "run_times": ["r²SCAN relaxation of the perfect crystal, in the DFT code (2 atoms): 8 s on 8 vCPUs (AMD EPYC).", "r²SCAN relaxation of a fault, with single points of it and of the perfect crystal, in the DFT code (16 atoms): 32 s on 16 vCPUs (AMD EPYC).", "a search of a guest's sites and forms on the learned potential PET-MAD (192 atoms): 106 s on 16 vCPUs (AMD EPYC).", "r²SCAN runs of the wide cell without a guest, in the DFT code, 2 runs (192 atoms): 43 to 72 s each on 16 vCPUs (AMD EPYC, Intel Xeon).", "r²SCAN relaxation and single point of a guest at one site, in the DFT code, 6 runs (192 atoms): 317 to 487 s each on 16 vCPUs (AMD EPYC, Intel Xeon, Intel Xeon 6975P-C).", "HSE06 single points on r²SCAN's structures, in the DFT code (192 atoms): 53 s on one H100.", "PBEsol search for the perfect crystal's volume, in the DFT code (2 atoms): 4 s on 8 vCPUs (AMD EPYC).", "PBEsol single points on r²SCAN's structures, in the DFT code, 3 runs (192 atoms): 204 to 261 s each on 16 vCPUs (AMD EPYC 9755)."]}